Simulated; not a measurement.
{"reaction": "Pt(MeCp)(CH3)3 + SiHCl → Pt(SiHClCH3)(MeCp)(CH3)2", "what": "Insertion in the gas: SiHCl inserts into the Pt–CH3 bond.", "abbreviations": {"MeCp": "methylcyclopentadienyl, C6H7"}, "about": "One reaction of two uncharged molecules in the gas. The first is a precursor for atomic layer or chemical vapour deposition, a fragment of one or the product of its earlier exchanges, and the other a co-reactant, etchant, by-product or radical that it may meet. Such reactions run where doses overlap, and are only analogues of those on a surface. The reaction was listed by rule, so the same pair may react faster in another way, and its molecules may never have been made. Each is taken as a monomer, though some, such as BH3 and many of Al's, dimerise. Formulas show which atoms are joined, and no multiple bonds.", "method": {"program": "PySCF 2.15.1, in Gaussian basis sets with density fitting. Elements beyond Kr have scalar-relativistic core potentials, and lighter ones no relativity.", "search": "The learned potential OrbMol-v2 searched each molecule's shapes, conformers and spins. It sought the path from random guesses with the bonds half made, and by drawing the free molecules together, and followed each saddle down on both sides. Isomers of one complex are taken to interconvert freely.", "structures": "The lowest few forms of each molecule and the lowest path's saddles were relaxed in ωB97X-D3(BJ), in def2-TZVP with def2-SVP on C and H. So were that path's intermediates, and the reactants' complex and the deepest one where the potential binds them by over 34 kJ/mol, in one whole spin. That functional also gave the harmonic vibrations (by finite differences), the dipoles, the Mayer bond orders and the Hirshfeld charges, whose free atoms are spherical, spin-restricted Hartree–Fock ones.", "energies": "Single points on those structures in def2-TZVPD, with no counterpoise correction. ωB97M-V is the main method, and each molecule has the spin that is lowest in it. Open shells are unrestricted, and so is a singlet saddle, pair's complex or molecule with a partly filled d shell, where ωB97X-D3(BJ) finds that lower. Those states were tested for stability only in that functional, from which the others start. The d⁰ molecules of Cr, Ru and Os were tested too, unless a doubt says otherwise, but are taken as open shells only where all four functionals prefer that by 8 kJ/mol or more, since exact exchange favours it. Other singlet molecules are restricted and untested. r²SCAN has no exact exchange, and usually puts barriers too low. Spin–orbit coupling is left out, but for the levels of free O, OH and halogen atoms, which are from separate first-order PBE0 runs in our DFT code.", "thermal_terms": "Ideal gases at 1 bar, of rigid rotors with unscaled harmonic vibrations, each in one conformer. The entropy of modes under about 100 cm⁻¹ is damped by Grimme's formula. All the methods share these terms.", "rates": "Transition-state theory from the free reactants over each saddle, with Eckart's tunnelling. That is in series with their meeting, as hard spheres 5 Å across, and with the products' parting, by detailed balance with such a meeting (or for a single product, with its falling apart at kT/h). They're forward rates, in the limit of high pressure, with any complex in a steady state. An error of 10 kJ/mol changes one eightfold at 300 °C. The shared entropies' error can be tenfold too, and isn't in the spread."}, "known_errors": ["Against measurements on small molecules, ωB97M-V missed three of our five marks. Its reaction enthalpies are off by 7 kJ/mol on average (8%) in 27 cases with no transition metal, which passed, and by 20 (24%) in 14 with one, which missed. Its 16 rates of abstraction are off threefold on average, which passed. Its 12 other rates are off twentyfold, and their changes between like cases by 106%, which missed. The worst are its only two of transition metals: Ti(NMe2)4 with NH3 is ten million times too slow, for no known reason, and Fe(CO)4 with H2, which changes spin, 20,000 times too fast. Its 20 activation energies are off by 7 kJ/mol (42%), which missed. In that order CCSD(T), which lacks that Ti case, is off by 6%, 16%, elevenfold, eightfold and 21%. Four more cases have no calculated rate. Nearly all the rates are of silanes and germanes, and none is of Mo, W, Ru, Rh or Ir, nor of an exchange between centres, a silylation, an addition to an oxo or a transfer of O.", "In 47 random cases with a rate, most of them small, a separate search from other random starts gave one over ten times higher in 1 (2%), by 300,000 times, and over ten times lower in 2.", "DFT refines only the potential's lowest saddle for a stage, unless that fails. "], "molecules": {"Pt(MeCp)(CH3)3": {"spin": "singlet", "reacting_bonds": ["Pt–C 2.05 Å, order 0.95"], "charges_e": ["Pt +0.49"], "dipole_D": 1.75, "symmetry_number": 1}, "SiHCl": {"spin": "singlet", "dipole_D": 1.05, "symmetry_number": 1}, "Pt(SiHClCH3)(MeCp)(CH3)2": {"spin": "singlet", "reacting_bonds": ["Pt–Si 2.27 Å, order 0.91", "Si–C 1.86 Å, order 1.13"], "charges_e": ["Pt +0.40", "Si +0.23"], "dipole_D": 3.12, "symmetry_number": 1}}, "the_parted_bond_in_the_product": "Pt–C 3.45 Å, order 0.00", "reaction_enthalpy_at_298_K_kJ_mol": {"ωB97M-V": -332.4, "PW6B95-D3(BJ)": -334.0, "PBE0-D3(BJ)": -347.5, "r²SCAN-D4": -347.3, "range": "15.1 kJ/mol, 4% of their mean size", "signs": "agree"}, "of_which_zero_point_kJ_mol": 11.9, "reaction_entropy_at_298_K_J_mol_K": -184.1, "ωB97M-V_reaction_free_energy_at_1_bar_kJ_mol": {"100 °C": -263.5, "200 °C": -245.0, "300 °C": -226.7, "400 °C": -208.6}, "paths": [{"whole_spin": "singlet", "tries": 240, "path": "The lowest found. A lower one may exist.", "stages": [{"imaginary_mode_cm-1": "205i", "enthalpy_over_the_free_reactants_at_298_K_kJ_mol": {"ωB97M-V": 17.4, "PW6B95-D3(BJ)": -7.7, "PBE0-D3(BJ)": -13.1, "r²SCAN-D4": -23.3, "range": "40.7 kJ/mol, 265% of their mean size", "signs": "differ"}, "of_which_zero_point_kJ_mol": 10.4, "entropy_at_298_K_J_mol_K": -198.4, "parting": ["Pt–C 2.10 Å, order 0.87"], "forming": ["Pt–Si 2.52 Å, order 0.56", "Si–C 2.71 Å, order 0.19"], "charge_on_the_first_reactants_atoms_e": 0.18, "structure_Å": "Pt 0.00 0.00 0.00; C 0.42 -2.04 0.31; H 0.46 -2.58 -0.64; H 1.30 -2.29 0.90; H -0.45 -2.38 0.89; C 0.51 -0.07 -2.01; H 1.41 0.53 -2.20; H 0.69 -1.10 -2.34; H -0.32 0.36 -2.59; C -1.76 -0.81 -0.73; H -2.32 -1.27 0.09; H -1.53 -1.56 -1.49; H -2.35 0.00 -1.18; C -0.39 -0.24 3.41; H -0.53 0.28 4.37; H 0.56 -0.79 3.46; H -1.21 -0.96 3.29; C -0.37 0.74 2.27; C 0.71 1.66 1.97; H 1.69 1.64 2.44; C 0.34 2.44 0.88; H 0.98 3.15 0.35; C -0.98 2.04 0.46; H -1.59 2.53 -0.30; C -1.45 1.08 1.42; H -2.45 0.64 1.46; Si 2.50 -0.31 0.10; H 2.90 -1.48 -0.77; Cl 3.30 -0.98 1.94"}], "lowest_complexes_found": [{"what": "the reactants' complex", "enthalpy_over_the_free_reactants_at_298_K_kJ_mol": {"ωB97M-V": -25.4, "PW6B95-D3(BJ)": -37.3, "PBE0-D3(BJ)": -36.6, "r²SCAN-D4": -32.4, "range": "11.9 kJ/mol, 36% of their mean size", "signs": "agree"}, "entropy_at_298_K_J_mol_K": -198.1, "parting": ["Pt–C 2.07 Å, order 0.93"], "forming": ["Pt–Si 2.95 Å, order 0.21", "Si–C 2.88 Å, order 0.08"], "charge_on_the_first_reactants_atoms_e": 0.24}]}], "rates": {"°C": [100, 200, 300, 400], "log10_rate_constant_cm3_per_molecule_and_s": {"ωB97M-V": [-19.2, -18.4, -17.9, -17.5], "PW6B95-D3(BJ)": [-15.7, -15.7, -15.6, -15.6], "PBE0-D3(BJ)": [-14.9, -15.1, -15.1, -15.1], "r²SCAN-D4": [-13.5, -13.9, -14.2, -14.3], "range": [5.7, 4.5, 3.7, 3.2]}, "ωB97M-V_log10_chance_per_collision": [-9.6, -9.0, -8.5, -8.1], "ωB97M-V_limited_at_300_°C_by": "a saddle", "ωB97M-V_tunnelling_factor_at_the_highest_saddle": [1.0, 1.0, 1.0, 1.0]}, "doubts": ["A single product has to lose its energy in collisions, so at a reactor's low pressure the rate can be far lower, or the product may fall apart in another way."], "run_times": ["search over shapes, conformers and spins, with the learned potential OrbMol-v2, 2 runs (26 to 29 atoms): 144 to 275 s each on 16 vCPUs (AMD EPYC).", "ωB97X-D3(BJ) relaxations and vibrations, and single points in four functionals, in PySCF (26 atoms): 2,424 s on 8 vCPUs (Intel Xeon).", "search over shapes, conformers and spins, with the learned potential OrbMol-v2 (3 atoms): 14 s on 4 vCPUs (AMD EPYC).", "ωB97X-D3(BJ) relaxations and vibrations, and single points in four functionals, in PySCF (3 atoms): 33 s on 4 vCPUs (AMD EPYC).", "ωB97X-D3(BJ) relaxations and vibrations, and single points in four functionals, in PySCF (29 atoms): 3,549 s on 16 vCPUs (AMD EPYC).", "search for a reaction's path, with the learned potential OrbMol-v2, 2 runs (29 atoms): 3,697 to 3,721 s each on 16 vCPUs (AMD EPYC).", "ωB97X-D3(BJ) saddle search and vibrations, and single points in four functionals, in PySCF (29 atoms): 3,394 s on 16 vCPUs (AMD EPYC).", "ωB97X-D3(BJ) relaxation of a complex, its vibrations, and single points in four functionals, in PySCF (29 atoms): 3,720 s on 16 vCPUs (AMD EPYC)."]}